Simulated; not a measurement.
{"reaction": "IrF6 + SiH2Cl2 → Ir(SiHCl2)F5 + HF", "what": "Silylation in the gas: the SiHCl2 of SiH2Cl2 takes the place of F on Ir, and that leaves with its H.", "about": "One reaction of two uncharged molecules in the gas. The first is a precursor for atomic layer or chemical vapour deposition, a fragment of one or the product of its earlier exchanges, and the other a co-reactant, etchant, by-product or radical that it may meet. Such reactions run where doses overlap, and are only analogues of those on a surface. The reaction was listed by rule, so the same pair may react faster in another way, and its molecules may never have been made. Each is taken as a monomer, though some, such as BH3 and many of Al's, dimerise. Formulas show which atoms are joined, and no multiple bonds.", "method": {"program": "PySCF 2.15.1, in Gaussian basis sets with density fitting. Elements beyond Kr have scalar-relativistic core potentials, and lighter ones no relativity.", "search": "The learned potential OrbMol-v2 searched each molecule's shapes, conformers and spins. It sought the path from random guesses with the bonds half made, and by drawing the free molecules together, and followed each saddle down on both sides. Isomers of one complex are taken to interconvert freely.", "structures": "The lowest few forms of each molecule and the lowest path's saddles were relaxed in ωB97X-D3(BJ), in def2-TZVP with def2-SVP on C and H. So were that path's intermediates, and the reactants' complex and the deepest one where the potential binds them by over 34 kJ/mol, in one whole spin. That functional also gave the harmonic vibrations (by finite differences), the dipoles, the Mayer bond orders and the Hirshfeld charges, whose free atoms are spherical, spin-restricted Hartree–Fock ones."}, "no_result": "No minimum was found in which Ir(SiHCl2)F5 stays as it's written. In ωB97X-D3(BJ) the lowest of its 6 starts relaxed to a form in which a new Si–F bond has formed and a ligand has left the Ir. So no path was sought.", "run_times": ["search over shapes, conformers and spins, with the learned potential OrbMol-v2, 4 runs (2 to 10 atoms): 12 to 45 s each on 4 vCPUs (AMD EPYC, Intel Xeon).", "ωB97X-D3(BJ) relaxations and vibrations, and single points in four functionals, in PySCF, 2 runs (7 to 10 atoms): 3,245 to 10,716 s each on 16 vCPUs (AMD EPYC).", "ωB97X-D3(BJ) relaxations and vibrations, and single points in four functionals, in PySCF, 2 runs (2 to 5 atoms): 10 to 66 s each on 4 vCPUs (AMD EPYC)."]}